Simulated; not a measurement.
{"series": "The ideal strength of zinc-blende crystals in tension along [1 1 1]", "what_changes": "the crystal", "about": "These values are gathered from the members' own records, and the series may have further members that aren't given here. A pair of members is compared in the methods that have both. The methods disagree on it if two put it in opposite orders, each by more than any stated margin, and it's otherwise too close to tell if one is within that margin. Signs are counted likewise. A percentage is null where the mean size is within the margin. Agreement between methods doesn't show that they're right.", "quantities": [{"quantity": "the peak stress, in GPa", "methods_and_checks": ["The ideal strength is the first peak of the true stress against the engineering strain, along a path that keeps the cell's periodicity and the symmetry that the load leaves. It is an upper bound for a crystal with no defects, and real ones usually fail far below it. Each functional followed its own path in VASP 6.6.1 (a patched build), but any value of HSE06's is an estimate from a single point. On the cases calculated so far, the main method missed its check against published measurements, most of them taken from abstracts or at second hand: the limit in tension should be at least the strength of the best whiskers, nanowires and sheets, and was 2.4 times that at the median of 31 axes. But it was over 10% below in 5, mostly fcc metals along [1 1 0], whose measurements are themselves doubtful. Over all, the order was right in 84% of the pairs whose measurements differ by over 30%."], "members": [{"member": "zinc-blende BeSe", "r2SCAN": 12.7, "PBEsol": 14.0, "RPBE": 10.8, "HSE06": 13.2}, {"member": "zinc-blende BeTe", "r2SCAN": 9.76, "PBEsol": 11.0, "RPBE": 8.49, "HSE06": 10.3}, {"member": "zinc-blende BN", "r2SCAN": 55.7, "PBEsol": 61.5, "RPBE": 52.1, "HSE06": 63.9}, {"member": "zinc-blende BP", "r2SCAN": 36.4, "PBEsol": 37.9, "RPBE": 33.2, "HSE06": 39.5}, {"member": "zinc-blende BAs", "r2SCAN": 28.2, "PBEsol": 29.3, "RPBE": 24.8, "HSE06": 30.8}, {"member": "zinc-blende AlN", "r2SCAN": 43.2, "PBEsol": 41.6, "RPBE": 36.0, "HSE06": 43.0}, {"member": "zinc-blende AlP", "r2SCAN": 18.3, "PBEsol": 17.7, "RPBE": 15.4, "HSE06": 18.4}, {"member": "zinc-blende AlAs", "r2SCAN": 15.1, "PBEsol": 14.5, "RPBE": 12.1, "HSE06": 15.1}, {"member": "zinc-blende AlSb", "r2SCAN": 11.1, "PBEsol": 10.8, "RPBE": 8.84, "HSE06": 11.3}, {"member": "zinc-blende SiC", "r2SCAN": 48.3, "PBEsol": 48.1, "RPBE": 43.0, "HSE06": 51.3}, {"member": "zinc-blende CuI", "note": "The functionals peak at very different strains, so they may not fail in the same way.", "r2SCAN": 6.95, "PBEsol": 8.49, "RPBE": 3.27, "HSE06": 5.53}, {"member": "zinc-blende ZnS", "r2SCAN": 13.0, "PBEsol": 13.3, "RPBE": 8.62, "HSE06": 12.0}, {"member": "zinc-blende ZnSe", "r2SCAN": 10.3, "PBEsol": 10.6, "RPBE": 6.75, "HSE06": 9.6}, {"member": "zinc-blende ZnTe", "r2SCAN": 7.71, "PBEsol": 8.24, "RPBE": 5.13, "HSE06": 7.29}, {"member": "zinc-blende GaN", "r2SCAN": 34.6, "PBEsol": 33.6, "RPBE": 26.2, "HSE06": 35.0}, {"member": "zinc-blende GaP", "r2SCAN": 16.3, "PBEsol": 16.1, "RPBE": 12.5, "HSE06": 16.4}, {"member": "zinc-blende GaAs", "r2SCAN": 13.1, "PBEsol": 12.9, "RPBE": 9.56, "HSE06": 13.0}, {"member": "zinc-blende GaSb", "r2SCAN": 9.92, "PBEsol": 9.87, "RPBE": 7.19, "HSE06": 9.99}, {"member": "zinc-blende CdS", "r2SCAN": 10.7, "PBEsol": 11.0, "RPBE": 6.66, "HSE06": 9.98}, {"member": "zinc-blende CdSe", "r2SCAN": 8.64, "PBEsol": 8.96, "RPBE": 5.36, "HSE06": 8.08}, {"member": "zinc-blende CdTe", "r2SCAN": 6.56, "PBEsol": 7.03, "RPBE": 4.14, "HSE06": 6.23}, {"member": "zinc-blende InP", "r2SCAN": 12.6, "PBEsol": 12.5, "RPBE": 9.29, "HSE06": 12.6}, {"member": "zinc-blende InAs", "r2SCAN": 10.4, "PBEsol": 10.3, "RPBE": 7.35, "HSE06": 10.4}, {"member": "zinc-blende InSb", "r2SCAN": 8.05, "PBEsol": 8.19, "RPBE": 5.69, "HSE06": 8.09}], "agreement": {"margin": 0.2, "all methods": {"on_each_member's_sign": {"agree": 24, "disagree": 0}, "on_each_pair's_order": {"agree": 251, "disagree": 16, "too_close_to_tell": 9}}, "PBEsol against r2SCAN": {"on_each_member's_sign": {"agree": 24, "disagree": 0}, "on_each_pair's_order": {"agree": 261, "disagree": 6, "too_close_to_tell": 9}, "mean_difference": 0.412, "mean_absolute_difference_as_percent_of_the_mean_size": 4.4, "mean_absolute_difference_in_changes_between_members_as_percent_of_their_mean_size": 8.9}, "RPBE against r2SCAN": {"on_each_member's_sign": {"agree": 24, "disagree": 0}, "on_each_pair's_order": {"agree": 257, "disagree": 12, "too_close_to_tell": 7}, "mean_difference": -3.55, "mean_absolute_difference_as_percent_of_the_mean_size": 19.0, "mean_absolute_difference_in_changes_between_members_as_percent_of_their_mean_size": 10.8}, "HSE06 against r2SCAN": {"on_each_member's_sign": {"agree": 24, "disagree": 0}, "on_each_pair's_order": {"agree": 261, "disagree": 7, "too_close_to_tell": 8}, "mean_difference": 0.558, "mean_absolute_difference_as_percent_of_the_mean_size": 5.4, "mean_absolute_difference_in_changes_between_members_as_percent_of_their_mean_size": 12.0}}}, {"quantity": "the strain at the peak, in per cent", "methods_and_checks": ["The ideal strength is the first peak of the true stress against the engineering strain, along a path that keeps the cell's periodicity and the symmetry that the load leaves. It is an upper bound for a crystal with no defects, and real ones usually fail far below it. Each functional followed its own path in VASP 6.6.1 (a patched build), but any value of HSE06's is an estimate from a single point. On the cases calculated so far, the main method missed its check against published measurements, most of them taken from abstracts or at second hand: the limit in tension should be at least the strength of the best whiskers, nanowires and sheets, and was 2.4 times that at the median of 31 axes. But it was over 10% below in 5, mostly fcc metals along [1 1 0], whose measurements are themselves doubtful. Over all, the order was right in 84% of the pairs whose measurements differ by over 30%."], "members": [{"member": "zinc-blende BeSe", "r2SCAN": 12.5, "PBEsol": 15.0, "RPBE": 12.5}, {"member": "zinc-blende BeTe", "r2SCAN": 12.5, "PBEsol": 15.0, "RPBE": 12.5}, {"member": "zinc-blende BN", "r2SCAN": 9.5, "PBEsol": 10.6, "RPBE": 9.6}, {"member": "zinc-blende BP", "r2SCAN": 15.0, "PBEsol": 16.4, "RPBE": 15.0}, {"member": "zinc-blende BAs", "r2SCAN": 15.0, "PBEsol": 15.0, "RPBE": 14.3}, {"member": "zinc-blende AlN", "r2SCAN": 15.0, "PBEsol": 15.0, "RPBE": 13.8}, {"member": "zinc-blende AlP", "r2SCAN": 17.5, "PBEsol": 17.5, "RPBE": 16.4}, {"member": "zinc-blende AlAs", "r2SCAN": 17.5, "PBEsol": 17.5, "RPBE": 16.2}, {"member": "zinc-blende AlSb", "r2SCAN": 17.5, "PBEsol": 17.5, "RPBE": 16.5}, {"member": "zinc-blende SiC", "r2SCAN": 15.0, "PBEsol": 15.0, "RPBE": 15.0}, {"member": "zinc-blende CuI", "note": "The functionals peak at very different strains, so they may not fail in the same way.", "r2SCAN": 13.8, "PBEsol": 15.6, "RPBE": 8.1}, {"member": "zinc-blende ZnS", "r2SCAN": 13.8, "PBEsol": 15.0, "RPBE": 11.2}, {"member": "zinc-blende ZnSe", "r2SCAN": 13.6, "PBEsol": 15.0, "RPBE": 11.2}, {"member": "zinc-blende ZnTe", "r2SCAN": 13.5, "PBEsol": 15.0, "RPBE": 11.2}, {"member": "zinc-blende GaN", "r2SCAN": 13.6, "PBEsol": 13.8, "RPBE": 12.5}, {"member": "zinc-blende GaP", "r2SCAN": 15.0, "PBEsol": 16.0, "RPBE": 14.2}, {"member": "zinc-blende GaAs", "r2SCAN": 15.0, "PBEsol": 16.0, "RPBE": 14.0}, {"member": "zinc-blende GaSb", "r2SCAN": 16.0, "PBEsol": 17.5, "RPBE": 15.0}, {"member": "zinc-blende CdS", "r2SCAN": 16.7, "PBEsol": 17.5, "RPBE": 12.5}, {"member": "zinc-blende CdSe", "r2SCAN": 16.4, "PBEsol": 16.9, "RPBE": 12.5}, {"member": "zinc-blende CdTe", "r2SCAN": 15.7, "PBEsol": 16.5, "RPBE": 12.5}, {"member": "zinc-blende InP", "r2SCAN": 16.4, "PBEsol": 17.5, "RPBE": 15.0}, {"member": "zinc-blende InAs", "r2SCAN": 16.4, "PBEsol": 17.5, "RPBE": 15.0}, {"member": "zinc-blende InSb", "r2SCAN": 17.5, "PBEsol": 18.8, "RPBE": 15.0}], "agreement": {"margin": 2.0, "all methods": {"on_each_member's_sign": {"agree": 24, "disagree": 0}, "on_each_pair's_order": {"agree": 67, "disagree": 1, "too_close_to_tell": 208}}, "PBEsol against r2SCAN": {"on_each_member's_sign": {"agree": 24, "disagree": 0}, "on_each_pair's_order": {"agree": 89, "disagree": 0, "too_close_to_tell": 187}, "mean_difference": 0.946, "mean_absolute_difference_as_percent_of_the_mean_size": 6.3, "mean_absolute_difference_in_changes_between_members_as_percent_of_their_mean_size": 39.4}, "RPBE against r2SCAN": {"on_each_member's_sign": {"agree": 24, "disagree": 0}, "on_each_pair's_order": {"agree": 84, "disagree": 0, "too_close_to_tell": 192}, "mean_difference": -1.61, "mean_absolute_difference_as_percent_of_the_mean_size": 10.8, "mean_absolute_difference_in_changes_between_members_as_percent_of_their_mean_size": 74.9}}}]}